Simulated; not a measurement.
{"formula": "NdPmAl2O6", "space_group": "Imm2", "property": "band gap", "method": {"name": "HSE06, without phonons or spin–orbit coupling", "program": "our DFT code", "known_error": "In our tests on crystals other than halides to which it gave 4 to 6 eV, HSE06 missed 14 measured band gaps by 0.4 eV on average, nearly always too narrow, and 28 edges of absorption by as much, either way."}, "notes": ["Real 4f levels can lie within the gap, and absorb light below it.", "Coordinates of k are in the reciprocal axes of the conventional cell.", "The remaining notes are on the crystal's structure and ground state.", "Nd and Pm are calculated as trivalent, with their 4f electrons held in the core, so those moments and levels are left out. Their PAW files are pslibrary's, regenerated with an added f projector that was set by agreement with VASP."], "values": {"band_gap_eV": 5.29, "gap_type": "indirect", "valence_top_at": "zone-boundary point k = (0.5, 0, 0.5)", "conduction_bottom_at": "Γ", "least_direct_gap_eV": 5.37, "least_direct_gap_at": "Γ"}, "structure": {"cell": {"a": 5.285, "b": 7.487, "c": 5.335}, "sites": [["Nd", "2a", 0, 0, 0], ["Pm", "2b", 0, 0.5, 0.0096], ["Al", "4d", 0, 0.2499, 0.504], ["O", "2a", 0, 0, 0.4442], ["O", "2b", 0, 0.5, 0.5673], ["O", "8e", 0.2488, 0.2828, 0.2527]], "relaxed_in": "r²SCAN", "starting_structure": "a guess, made by putting other elements into another crystal's structure, and relaxing or resizing it with learned potentials"}, "ground_state": {"method": "r²SCAN", "program": "our DFT code", "energy_above_hull_meV_per_atom": 1, "band_gap_eV": 4.31, "magnetic_order_without_4f_moments": "none"}, "run_times": {"this_property": ["Our DFT code, HSE06 single point with band energies (10 atoms, 48 k-points, bands at 5 k-points): 24 s on 16 vCPUs (Intel Xeon)."]}}